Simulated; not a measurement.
{"property": "how strain changes a point defect's energies", "host": "zinc-blende GaP", "formula": "GaP", "defect": "Hf on a site of Ga", "symbol": "Hf_Ga", "method": "Plane-wave PAW DFT, in a supercell of 256 sites with one k-point away from Γ, Gaussian smearing of 0.01 eV and no symmetry, at 0 K and without vibrations, dispersion or spin–orbit coupling. Each charge starts from its own lowest site, structure and spin, which a search of many sites, rebonded shapes and random moves had found in r²SCAN and HSE06, without strain. Other low shapes or spins were tried again here, and any that came lower was taken. HSE06 relaxed the atoms to 0.005 eV/Å without strain, and to 0.01 at each strain of the series. DD-r²SCAN and r²SCAN each moved the atoms again, without strain. Each method has its own lattice and elastic constants, and its cutoff's middle is 390 eV in HSE06, 450 eV in DD-r²SCAN and 450 eV in r²SCAN. DD-r²SCAN is a dielectric-dependent global hybrid on r²SCAN, whose 10.7% of exact exchange is the inverse of r²SCAN's optical permittivity. G₀W₀ gives only the slope of the host's gap, on r²SCAN's orbitals and lattice and among 6×6×6 k-points. Each relaxed cell was searched for lower electronic states, with an open shell's net spin held. A strained one starts from the unstrained structure and magnetic order, so another form may come lower under strain. Dipoles come from the stress less the perfect supercell's, averaged over the defect's own symmetry. Charged formation energies have Kumagai and Oba's correction, with r²SCAN's static permittivity and its slope in the strain. Their dipoles take the band edge's own slope, in place of the program's estimated offset.", "known_error": "Against measurements, and as a share of their mean size, HSE06 missed the volumes of 12 dopants in Si, Ge, GaAs and diamond by 20% on average, the pressure shifts of 16 levels in Si, Ge, GaAs and InP by 19%, and the traceless dipoles of 6 defects in Si and diamond by 26%, with every clear sign right. Most of those levels' shifts are largely the band's own. No other host was checked, and so no oxide or nitride.", "definitions": "Strain and stress are positive in tension. The conventional cell's a lies along x and its b in the plane of x and y, and tensors are listed as xx, yy, zz, yz, xz and xy. The elastic dipole is minus the formation energy's slope in the strain, with the atoms' chemical potentials fixed. The relaxation volume is that energy's slope in the pressure, where 1 Å³ is 6.24 meV/GPa. It's the crystal's change of volume at a fixed number of sites. An atom's listed neighbours are only its nearest, and may leave out bonds that are over about a tenth longer. A charged defect's values depend on where its electrons go, and have the Fermi level tied to the valence band's top unless they name the conduction band. Where a strain splits either edge, dipoles and slopes take its mean, while the series takes the highest valence state and the lowest conduction one. Under biaxial strain the crystal is a film on the named plane with a free face, and under uniaxial stress a bar along the named direction with free sides, both by linear elasticity. Planes or directions that are alike in HSE06 are listed apart where another method tells them apart. They may be alike only by chance. Otherwise that method's state has less symmetry, or a slight distortion was averaged away in HSE06, and then which of them is singled out is arbitrary. Slopes are for the printed orientation under each equivalent plane or direction. The series takes at each sign the one that lowers the energy most, as if the defect could turn. Each charge is oriented and turned by itself, so the difference of two charges' printed slopes needn't be a level's.", "notes": [], "host_crystal": {"space_group": "F-43m", "a_b_c_Å": {"HSE06": [5.465, 5.465, 5.465], "DD-r²SCAN": [5.444, 5.444, 5.444], "r²SCAN": [5.452, 5.452, 5.452]}, "volume_per_atom_Å3": {"HSE06": 20.4, "DD-r²SCAN": 20.17, "r²SCAN": 20.26}, "bulk_modulus_GPa": {"HSE06": 88, "DD-r²SCAN": 91, "r²SCAN": 88}, "elastic_constants_in_HSE06_GPa": {"C11": 142, "C12": 61, "C44": 72}, "band_gap_eV": {"HSE06": 2.27, "DD-r²SCAN": 2.35, "r²SCAN": 1.85}, "gap_under_pressure_meV_per_GPa": {"HSE06": -20.1, "DD-r²SCAN": -17.8, "r²SCAN": -19.1, "G₀W₀": -13.3}, "dipole_to_add_per_unit_charge_for_the_conduction_band_in_HSE06_eV": [-1.8, -1.8, -1.8, 0.0, 0.0, 0.0]}, "states": [{"charge": 1, "net_spin_μB": 0, "structure_in_HSE06": {"point_group_within_0.04_Å": "-43m", "in_words": "One Hf has 4 P at 2.49 Å, and lies on a site of Ga, which in the perfect crystal has 4 neighbours at a mean 2.37 Å.", "nearest_atoms_Å": ["Hf 0.00 0.00 0.00", "P -1.44 -1.44 -1.44", "P 1.44 1.44 -1.44", "P 1.44 -1.44 1.44", "P -1.44 1.44 1.44"]}, "Bader_charges_and_volumes_in_HSE06": "Hf +1.97 e and 16.0 Å³; the perfect host's Ga +0.97 e and 14.6 Å³; the perfect host's P -0.97 e and 26.2 Å³", "elastic_dipole_eV": {"HSE06": [7.1, 7.1, 7.1, 0.0, 0.0, 0.0], "DD-r²SCAN": [7.3, 7.3, 7.3, 0.0, 0.0, 0.0], "r²SCAN": [7.1, 7.1, 7.1, 0.0, 0.0, 0.0]}, "relaxation_volume_Å3": {"HSE06": 13.0, "DD-r²SCAN": 13.0, "r²SCAN": 13.0}, "relaxation_volume_with_the_Fermi_level_at_the_conduction_band_Å3": {"HSE06": 9.7, "DD-r²SCAN": 10.1, "r²SCAN": 10.0}, "slopes_of_the_formation_energy": {"meV_per_%_of_biaxial_strain": {"(0 0 1), (0 1 0), (1 0 0)": {"HSE06": -81, "DD-r²SCAN": -84, "r²SCAN": -82}}, "meV_per_%_of_strain_under_uniaxial_stress": {"[1 1 0], [1 -1 0], [1 0 -1], [0 1 1], [0 1 -1], [1 0 1]": {"HSE06": -40, "DD-r²SCAN": -41, "r²SCAN": -40}}}}, {"charge": 0, "net_spin_μB": 1, "structure_in_HSE06": {"point_group_within_0.04_Å": "-42m", "in_words": "One Hf has 4 P at 2.50 Å, and lies on a site of Ga, which in the perfect crystal has 4 neighbours at a mean 2.37 Å. The largest moments, in μB, are 0.55 on Hf.", "nearest_atoms_Å": ["Hf 0.00 0.00 0.00", "P -1.44 -1.44 -1.46", "P 1.44 1.44 -1.46", "P 1.44 -1.44 1.46", "P -1.44 1.44 1.46"]}, "Bader_charges_and_volumes_in_HSE06": "Hf +1.76 e and 17.1 Å³", "elastic_dipole_eV": {"HSE06": [5.4, 5.4, 8.3, 0.0, 0.0, 0.0], "DD-r²SCAN": [7.8, 4.4, 7.8, 0.0, 0.0, 0.0], "r²SCAN": [7.4, 4.1, 7.4, 0.0, 0.0, 0.0]}, "relaxation_volume_Å3": {"HSE06": 11.6, "DD-r²SCAN": 11.7, "r²SCAN": 11.5}, "slopes_of_the_formation_energy": {"meV_per_%_of_biaxial_strain": {"(0 0 1)": {"HSE06": -37, "DD-r²SCAN": -56, "r²SCAN": -52}, "(0 1 0)": {"HSE06": -91, "DD-r²SCAN": -117, "r²SCAN": -114}, "(1 0 0)": {"HSE06": -91, "DD-r²SCAN": -56, "r²SCAN": -52}}, "meV_per_%_of_strain_under_uniaxial_stress": {"[1 1 0], [1 -1 0]": {"HSE06": -18, "DD-r²SCAN": -27, "r²SCAN": -25}, "[1 0 -1], [1 0 1]": {"HSE06": -44, "DD-r²SCAN": -57, "r²SCAN": -56}, "[0 1 1], [0 1 -1]": {"HSE06": -44, "DD-r²SCAN": -27, "r²SCAN": -25}}}}, {"charge": -1, "net_spin_μB": 2, "structure_in_HSE06": {"point_group_within_0.04_Å": "-43m", "in_words": "One Hf has 4 P at 2.49 Å, and lies on a site of Ga, which in the perfect crystal has 4 neighbours at a mean 2.37 Å. The largest moments, in μB, are 0.90 on Hf.", "nearest_atoms_Å": ["Hf 0.00 0.00 0.00", "P -1.44 -1.44 -1.44", "P 1.44 1.44 -1.44", "P 1.44 -1.44 1.44", "P -1.44 1.44 1.44"]}, "Bader_charges_and_volumes_in_HSE06": "Hf +1.61 e and 17.7 Å³", "elastic_dipole_eV": {"HSE06": [5.9, 5.9, 5.9, 0.0, 0.0, 0.0], "DD-r²SCAN": [6.2, 6.2, 6.2, 0.0, 0.0, 0.0], "r²SCAN": [5.7, 5.7, 5.7, 0.0, 0.0, 0.0]}, "relaxation_volume_Å3": {"HSE06": 10.7, "DD-r²SCAN": 11.0, "r²SCAN": 10.4}, "relaxation_volume_with_the_Fermi_level_at_the_conduction_band_Å3": {"HSE06": 14.0, "DD-r²SCAN": 13.8, "r²SCAN": 13.5}, "slopes_of_the_formation_energy": {"meV_per_%_of_biaxial_strain": {"(0 0 1), (0 1 0), (1 0 0)": {"HSE06": -67, "DD-r²SCAN": -71, "r²SCAN": -66}}, "meV_per_%_of_strain_under_uniaxial_stress": {"[1 1 0], [1 -1 0], [1 0 -1], [0 1 1], [0 1 -1], [1 0 1]": {"HSE06": -33, "DD-r²SCAN": -35, "r²SCAN": -32}}}}], "levels": [{"transition": "(+1/0)", "above_the_valence_band_eV": {"HSE06": 1.55, "DD-r²SCAN": 1.54, "r²SCAN": 1.26}, "growth_of_its_distance_from_the_valence_band_meV_per_GPa": {"HSE06": -8, "DD-r²SCAN": -8, "r²SCAN": -9}, "growth_of_its_distance_from_the_conduction_band_meV_per_GPa": {"HSE06": -12, "DD-r²SCAN": -10, "r²SCAN": -10}}, {"transition": "(0/-1)", "above_the_valence_band_eV": {"HSE06": 2.11, "DD-r²SCAN": 2.09, "r²SCAN": 1.72}, "growth_of_its_distance_from_the_valence_band_meV_per_GPa": {"HSE06": -6, "DD-r²SCAN": -5, "r²SCAN": -7}, "growth_of_its_distance_from_the_conduction_band_meV_per_GPa": {"HSE06": -14, "DD-r²SCAN": -13, "r²SCAN": -12}}], "agreement_of_the_methods": "Each of the defect's volumes and slopes has 3 methods. Of the 19 that aren't close to zero, they agree on every sign, and their range is a median 15% of the largest size. They agree on the order of the charges' volumes.", "series_in_HSE06": {"hydrostatic_pressure": {"volume_change_%": [-1.5, 0.0, 1.5], "pressure_GPa": [1.36, 0.0, -1.27], "band_gap_eV": [2.246, 2.271, 2.295], "charge_+1": {"change_in_formation_energy_meV": [108, 0, -103], "the_same_at_the_conduction_band_meV": [83, 0, -79], "mean_distance_from_Hf_to_its_4_nearest_P_Å": [2.486, 2.494, 2.503]}, "charge_0": {"change_in_formation_energy_meV": [97, 0, -94], "mean_distance_from_Hf_to_its_4_nearest_P_Å": [2.492, 2.501, 2.512]}, "charge_-1": {"change_in_formation_energy_meV": [90, 0, -88], "mean_distance_from_Hf_to_its_4_nearest_P_Å": [2.483, 2.492, 2.501]}, "(+1/0)_above_the_valence_band_eV": [1.537, 1.548, 1.557], "(0/-1)_above_the_valence_band_eV": [2.105, 2.112, 2.118]}, "biaxial_strain_on_(0 0 1)_unless_another_is_named": {"strain_%": [-2.0, -1.0, 0.0, 1.0, 2.0], "stress_GPa": [-3.21, -1.55, 0.0, 1.46, 2.82], "volume_change_per_unit_strain": 1.14, "band_gap_eV": [2.046, 2.16, 2.271, 2.114, 1.959], "rise_of_the_valence_top_beyond_its_mean_slope_meV": [81, 38, 0, 71, 139], "what_spin–orbit_coupling_would_add_to_that_rise_meV": [0, 0, 0, -18, -24], "charge_+1": {"change_in_formation_energy_meV": [229, 116, 0, -12, -32], "the_same_at_the_conduction_band_meV": [4, 5, 0, -169, -344], "mean_distance_from_Hf_to_its_4_nearest_P_Å": [2.482, 2.488, 2.494, 2.5, 2.507]}, "charge_0": {"plane": ["(0 0 1)", "(0 0 1)", null, "(0 1 0)", "(0 1 0)"], "change_in_formation_energy_meV": [58, 33, 0, -108, -223], "mean_distance_from_Hf_to_its_4_nearest_P_Å": [2.488, 2.494, 2.501, 2.509, 2.516]}, "charge_-1": {"change_in_formation_energy_meV": [36, 25, 0, -142, -288], "mean_distance_from_Hf_to_its_4_nearest_P_Å": [2.478, 2.485, 2.492, 2.499, 2.506]}, "(+1/0)_above_the_valence_band_eV": [1.376, 1.465, 1.548, 1.452, 1.357], "(0/-1)_above_the_valence_band_eV": [2.09, 2.104, 2.112, 2.078, 2.047], "notes": ["At -2% and +2%, (0/-1) lies in the conduction band, so the charge -1 isn't stable in the gap there, though the supercell holds it."]}, "uniaxial_stress_along_[1 1 0]_unless_another_is_named": {"strain_%": [-1.0, 0.0, 1.0], "stress_GPa": [-1.5, 0.0, 1.44], "volume_change_per_unit_strain": 0.56, "band_gap_eV": [2.175, 2.271, 2.183], "rise_of_the_valence_top_beyond_its_mean_slope_meV": [60, 0, 34], "what_spin–orbit_coupling_would_add_to_that_rise_meV": [-17, 0, -6], "charge_+1": {"change_in_formation_energy_meV": [96, 0, -8], "the_same_at_the_conduction_band_meV": [1, 0, -96], "mean_distance_from_Hf_to_its_4_nearest_P_Å": [2.491, 2.494, 2.497]}, "charge_0": {"direction": ["[1 1 0]", null, "[1 0 -1]"], "change_in_formation_energy_meV": [15, 0, -52], "mean_distance_from_Hf_to_its_4_nearest_P_Å": [2.498, 2.501, 2.505]}, "charge_-1": {"change_in_formation_energy_meV": [-32, 0, -71], "mean_distance_from_Hf_to_its_4_nearest_P_Å": [2.488, 2.492, 2.495]}, "(+1/0)_above_the_valence_band_eV": [1.466, 1.548, 1.504], "(0/-1)_above_the_valence_band_eV": [2.066, 2.112, 2.093]}}, "run_times": ["HSE06 relaxation and search for lower states of the perfect supercell, in the DFT code (256 atoms): 56 s on one H200.", "HSE06 relaxation and search for lower states, in the DFT code, 3 runs (256 atoms): 62 to 218 s each on one H100.", "HSE06 relaxations and searches for lower states under strain of the perfect supercell, in the DFT code, 4 runs (256 atoms): 92 to 179 s each on one H200.", "HSE06 relaxations and searches for lower states under strain of the perfect supercell, in the DFT code (256 atoms): 179 s on one H100.", "HSE06 relaxations and searches for lower states under strain, in the DFT code, 3 runs (256 atoms): 455 to 1,198 s each on one H100.", "r²SCAN relaxation and search for lower states of the perfect supercell, in the DFT code (256 atoms): 176 s on 32 vCPUs (AMD EPYC).", "r²SCAN relaxation, in the DFT code, 2 runs (256 atoms): 228 to 1,425 s each on 16 vCPUs (AMD EPYC, AMD EPYC 9755).", "DD-r²SCAN relaxation and search for lower states of the perfect supercell, in the DFT code (256 atoms): 72 s on one H100.", "DD-r²SCAN relaxation and search for lower states, in the DFT code, 3 runs (256 atoms): 92 to 393 s each on one H100.", "r²SCAN relaxation and search for lower states, in the DFT code, 3 runs (256 atoms): 298 to 1,623 s each on 32 vCPUs (AMD EPYC 9755)."]}